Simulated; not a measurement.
{"material": "amorphous As₄₀Si₇Se₃₂.₃Te₂₀.₇", "family": "chalcogenide glasses", "design": {"Ge": 0, "As": 40, "Sb": 0, "Si": 7, "Ga": 0, "chalcogens": {"Se": 61, "Te": 39}}, "nominal_atomic_percent": {"As": 40, "Si": 7, "Se": 32.33, "Te": 20.67}, "method": "One small cell of this glass, which a learned potential quenched from the melt. r²SCAN-D3 in the DFT code relaxed the atoms without spin, in a cell whose volume the potential had set, and HSE06 was run on the result. A gap lies between a cell's highest filled and lowest empty levels at Γ. The gap without tail states leaves about four orbitals per hundred atoms out of each band. The formation energy is from the elements' crystals, with no correction. The quench is many orders of magnitude faster than any real melt's, and the glass has no hydrogen or pores, so a deposited film may be denser or lighter. This composition may crystallise or unmix when it is really melted. In tests r²SCAN-D3 lowered the potential's resting cells by 20 to 75 meV/atom, so the potential's structures are approximate.", "check_against_measurements": "None of these values has been checked against measurements.", "atoms_in_the_cell": {"As": 32, "Se": 25, "Si": 6, "Te": 16}, "shows_crystalline_order": false, "formation_energy_ev_per_atom": -0.025, "r2scan_gap_ev": 0.549, "r2scan_gap_without_tail_states_ev": 1.325, "hse06_gap_ev": 0.835, "hse06_gap_without_tail_states_ev": 1.744, "relaxation": {"converged": true, "steps": 22, "energy_change_ev": -1.767, "largest_force_left_ev_per_angstrom": 0.052}, "structure_from_the_learned_potential": {"cubic_cell_side_angstrom": 13.529, "positions_angstrom": {"As": [[5.078, 13.037, 12.312], [8.94, 7.291, 9.156], [11.205, 6.954, 13.107], [1.786, 13.419, 2.616], [3.415, 0.667, 8.287], [9.313, 0.447, 6.037], [1.55, 0.845, 11.625], [1.809, 2.055, 1.335], [11.884, 10.101, 5.699], [11.115, 8.507, 8.969], [13.379, 6.455, 6.304], [4.604, 8.515, 3.431], [10.457, 2.92, 11.417], [1.073, 0.664, 9.166], [2.683, 12.708, 6.377], [12.324, 7.285, 10.782], [6.652, 3.134, 11.908], [0.312, 3.561, 10.35], [6.172, 4.868, 3.535], [9.312, 11.859, 2.267], [12.04, 2.948, 13.392], [10.637, 0.327, 1.574], [7.905, 7.261, 1.183], [8.78, 3.626, 1.568], [6.764, 5.056, 1.134], [3.953, 10.974, 9.332], [5.936, 8.496, 0.193], [13.04, 10.929, 11.194], [4.437, 1.925, 11.983], [7.397, 1.575, 1.036], [12.213, 12.355, 6.744], [9.125, 0.497, 13.148]], "Se": [[11.422, 0.823, 10.579], [1.824, 5.094, 9.317], [12.425, 12.707, 0.392], [8.308, 3.818, 3.92], [4.329, 11.039, 6.938], [9.11, 6.063, 7.081], [13.387, 0.594, 3.918], [3.84, 2.795, 7.164], [4.155, 2.172, 0.838], [10.042, 2.414, 7.306], [11.403, 9.185, 0.46], [9.989, 12.301, 7.654], [0.086, 2.833, 6.665], [10.642, 7.419, 3.796], [5.617, 10.105, 1.94], [0.655, 8.805, 11.088], [7.498, 1.764, 10.093], [0.3, 4.375, 12.618], [12.544, 10.711, 3.427], [11.93, 4.012, 3.619], [8.9, 6.914, 12.483], [2.109, 5.763, 5.807], [2.094, 3.532, 3.253], [0.402, 7.195, 2.518], [5.797, 12.332, 10.116]], "Si": [[12.798, 0.877, 12.417], [0.227, 2.813, 4.349], [12.565, 6.186, 4.051], [1.938, 4.034, 7.278], [7.883, 2.611, 8.016], [12.136, 8.636, 2.548]], "Te": [[8.278, 11.566, 13.423], [0.632, 8.938, 6.252], [3.373, 5.617, 12.18], [4.046, 6.956, 1.198], [5.19, 8.607, 9.669], [2.57, 12.119, 12.447], [6.767, 0.804, 6.657], [7.425, 9.255, 8.252], [3.847, 0.177, 4.225], [0.439, 11.61, 8.715], [5.76, 5.432, 10.861], [6.88, 4.84, 7.41], [7.438, 13.475, 3.11], [6.788, 7.34, 4.263], [11.502, 4.616, 9.617], [10.514, 10.4, 10.603]]}}, "structure_relaxed_by_dft": {"cubic_cell_side_angstrom": 13.529, "positions_angstrom": {"As": [[4.918, 13.27, 12.22], [9.024, 7.486, 9.036], [11.111, 6.899, 13.048], [1.987, 0.022, 2.799], [3.141, 0.584, 8.483], [9.731, 0.914, 5.767], [1.263, 0.908, 11.496], [1.901, 1.983, 1.282], [12.282, 9.97, 5.642], [11.279, 8.556, 9.095], [0.163, 6.531, 6.151], [4.702, 8.521, 3.771], [10.204, 2.954, 11.893], [0.715, 0.668, 9.107], [2.678, 12.881, 6.348], [12.44, 7.304, 10.912], [6.594, 3.162, 11.85], [13.447, 3.63, 10.253], [6.165, 4.756, 3.602], [9.207, 11.318, 2.043], [12.133, 2.935, 0.02], [10.33, 13.467, 1.512], [7.945, 6.94, 1.173], [8.772, 3.274, 1.855], [6.806, 4.737, 1.192], [4.11, 10.805, 9.201], [5.86, 8.175, 0.377], [12.79, 11.23, 11.076], [4.287, 2.182, 11.804], [7.218, 1.273, 1.724], [12.614, 12.307, 6.408], [8.531, 0.387, 13.361]], "Se": [[10.969, 0.9, 10.798], [1.252, 5.26, 9.157], [12.222, 12.539, 0.225], [8.391, 3.858, 4.155], [4.418, 11.276, 6.824], [9.41, 6.157, 7.057], [13.329, 0.828, 3.498], [3.826, 2.835, 7.963], [4.225, 2.176, 0.693], [10.318, 2.562, 7.509], [11.091, 9.132, 0.459], [10.296, 12.369, 6.96], [0.39, 2.604, 6.453], [10.767, 7.444, 3.937], [5.742, 9.894, 2.096], [0.374, 9.178, 11.475], [7.183, 1.733, 9.928], [0.344, 4.257, 12.526], [12.527, 10.69, 3.333], [11.954, 4.122, 3.723], [8.807, 6.726, 12.378], [2.417, 5.644, 5.822], [2.112, 3.75, 2.967], [0.301, 7.212, 2.203], [5.855, 12.039, 10.296]], "Si": [[12.575, 0.842, 12.43], [0.332, 2.945, 4.153], [12.73, 6.254, 3.96], [1.953, 4.002, 7.342], [8.117, 2.648, 8.068], [12.042, 8.634, 2.442]], "Te": [[7.861, 11.387, 13.33], [1.127, 8.956, 6.069], [3.516, 5.924, 12.248], [4.046, 6.779, 1.598], [5.336, 8.519, 8.755], [2.434, 12.329, 12.398], [7.269, 0.786, 6.606], [7.782, 9.595, 8.036], [3.774, 0.846, 4.536], [0.503, 11.591, 8.596], [5.77, 5.468, 10.806], [7.209, 4.935, 7.378], [7.687, 12.869, 3.488], [6.821, 7.169, 4.416], [10.99, 4.679, 10.121], [10.354, 10.564, 10.451]]}}, "run_times": ["a learned potential's quench at 0.5 K/ps in LAMMPS, 4 melts to a run, 4 runs (399 to 401 atoms): 6,733 to 7,931 s each on 4 vCPUs (AMD EPYC).", "a learned potential's quench of 6 small cells in LAMMPS (81 atoms): 302 s on 4 vCPUs (AMD EPYC).", "r²SCAN-D3 relaxation, 6 runs (79 to 81 atoms): 225 to 524 s each on 16 vCPUs (AMD EPYC).", "r²SCAN-D3 single point, 6 runs (79 to 81 atoms): 11 to 47 s each on 16 vCPUs (AMD EPYC, Intel Xeon).", "HSE06 single point, 6 runs (79 to 81 atoms): 36 to 51 s each on 16 vCPUs (AMD EPYC, Intel Xeon)."]}